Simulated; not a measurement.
{"property": "segregation of a dopant, solute or vacancy to a planar fault", "host": "Ti", "host_structure": "hcp", "fault": "top of the slip by 1/3[-1 2 -1 0] on (1 0 -1 0)", "guest": "Ni on a site of Ti", "series": ["Guests on sites of Ti at the top of the slip by 1/3[-1 2 -1 0] on (1 0 -1 0) in hcp Ti"], "definition": "A negative one means that the fault binds the guest. The crystal has slipped by 0.35 of the vector, where its energy is highest, so a negative one lowers the barrier to slip.", "method": "r²SCAN, with plane waves and PAW, in a fixed periodic cell of 144 sites, in which the faults lie 23 Å apart and the guest 11.0 Å from its images. The learned potential PET-MAD, which knows no charge, relaxed 15 starts, with the guest or its neighbours pushed off each site. r²SCAN relaxed every atom, from each ideal site and from a form off it, keeping each start's symmetry, with each atomic plane's centre held sideways. The plane waves faded out smoothly about a cutoff of 480 eV, with Gaussian smearing of 0.2 eV, and energies are taken to zero width. It was relaxed on 3×3×1 k-points, and its energy is on 6×6×2. The DFT code's search for lower electronic states ran on each final structure, on the coarser mesh, and included magnetic ones. PBEsol and RPBE repeated the main sites as single points on r²SCAN's structures, at 360 and 360 eV. The structures were scaled by 0.989 for PBEsol and 1.011 for RPBE, which brings the pure host to that functional's own volume. There is no spin–orbit coupling, and no vibration or temperature. Neighbours are listed out to 3.51 Å, or to 1.22 times the nearest one's distance if that is more.", "known_errors": "These segregation energies haven't been checked against measurements. Wider or longer cells, or denser k-meshes, moved the energies of ten substitutional solutes in nonmagnetic elemental metals by 0.005 eV (5%) on average, and at most by 0.02. Larger cells weren't tried in compounds. A search with three times the starts and no symmetry changed one of 13 cases drawn at random, none of them an interstitial, by over 0.01 eV. That was Ni in TiN, by 0.06, which can leave its site in several directions. A metal's expansion is an estimate, corrected by the finer mesh's stress and a guessed stiffness, and can differ by 0.05 Å from its relaxed structure's.", "doubts": ["Some of these results are doubtful; see the notes after them."], "segregation_energy_on_the_site_nearest_the_fault's_middle_eV": {"PBEsol": 0.081, "RPBE": 0.063}, "lowest_site_near_the_fault": {"height_ang": -1.85, "segregation_energy_eV": {"PBEsol": -0.401, "RPBE": -0.41}}, "clean_fault_r2SCAN": {"energy_mJ_per_m2": 294, "expansion_along_the_normal_ang": 0.18, "volume_for_each_site_ang3": 17.45}, "perfect_crystal_r2SCAN": {"space_group": "P6_3/mmc (194)", "unstrained_cell_to_which_the_indices_refer": {"a_ang": 2.936, "b_ang": 2.936, "c_ang": 4.639, "alpha": 90.0, "beta": 90.0, "gamma": 120.0}, "bulk_modulus_at_fixed_shape_and_sites_GPa": 117}, "structures_r2SCAN": {"about": "The atoms are those nearest the guest, in Å from it, with z along the fault's normal.", "cell_ang": [[5.872, -9.278, 0.0], [5.872, 9.278, 0.0], [0.44, 0.0, 23.067]], "at_a_height_of_-0.81_ang": ["Ni 0.000 0.000 0.000", "Ti 0.715 0.000 2.309", "Ti -2.705 0.000 0.057", "Ti -1.190 2.271 -1.071", "Ti -1.190 -2.271 -1.072", "Ti 1.595 2.215 -0.952", "Ti 1.595 -2.215 -0.952", "Ti -1.226 0.000 -2.660", "Ti -0.850 2.359 1.573", "Ti -0.850 -2.360 1.573", "Ti 1.609 0.000 -2.601", "Ti 3.194 0.000 0.161", "Ti -2.278 0.000 2.671", "Ti 2.187 2.355 1.697", "Ti 2.187 -2.355 1.697", "Ti 0.212 2.337 -3.561", "Ti 0.212 -2.338 -3.561", "Ti 3.584 0.000 2.732", "Ti 0.222 4.629 -0.042", "Ti 0.223 -4.629 -0.042", "Ti -3.765 -2.309 1.605", "Ti -3.765 2.309 1.605", "Ti 0.643 2.254 4.148", "Ti 0.643 -2.254 4.148", "Ti -4.145 -2.320 -1.042", "Ti -4.145 2.320 -1.042", "Ti -4.158 0.000 -2.587", "Ti -2.729 -2.324 -3.538", "Ti -2.729 2.324 -3.538", "Ti -0.820 0.000 5.086"], "at_the_reference": ["Ni 0.000 0.000 0.000", "Ti 0.003 -2.226 -1.643", "Ti 0.003 2.226 -1.643", "Ti -1.421 -2.264 0.801", "Ti -1.421 2.264 0.801", "Ti 1.427 -2.266 0.801", "Ti 1.427 2.266 0.801", "Ti 1.401 0.000 2.506", "Ti -1.398 0.000 2.508", "Ti -2.903 0.000 -0.092", "Ti 2.908 0.000 -0.093", "Ti -1.512 0.000 -2.517", "Ti 1.518 0.000 -2.517", "Ti 0.003 -2.344 3.411", "Ti 0.003 2.344 3.411", "Ti -2.965 -2.354 -1.726", "Ti -2.965 2.354 -1.726", "Ti 2.970 -2.354 -1.725", "Ti 2.970 2.354 -1.725", "Ti 0.003 4.573 -0.040", "Ti 0.003 -4.573 -0.040", "Ti -2.929 -2.314 3.360", "Ti -2.929 2.314 3.360", "Ti -4.370 0.000 2.479", "Ti 2.935 -2.314 3.359", "Ti 2.935 2.314 3.359", "Ti 4.376 0.000 2.478", "Ti -1.458 -2.308 -4.237", "Ti -1.458 2.308 -4.237", "Ti 1.464 -2.309 -4.236"]}, "notes_on_the_results": {"doubts": ["r²SCAN gave the host's atoms moments of up to 0.73 μB, though it isn't a magnet, and magnetised the fault even without a guest. It tends to overstate metals' magnetism."]}, "run_times": ["r²SCAN relaxation of the perfect crystal, in the DFT code (2 atoms): 17 s on 8 vCPUs (AMD EPYC).", "r²SCAN single points of the perfect crystal, in the DFT code (18 atoms): 259 s on 8 vCPUs (AMD EPYC).", "r²SCAN relaxations and single points along a slip, in the DFT code, 2 runs (18 atoms): 1,032 to 3,156 s each on 16 vCPUs (AMD EPYC).", "a search of a guest's sites and forms on the learned potential PET-MAD (144 atoms): 55 s on 16 vCPUs (AMD EPYC).", "r²SCAN runs of the wide cell without a guest, in the DFT code, 2 runs (144 atoms): 102 to 595 s each on 16 vCPUs (AMD EPYC).", "r²SCAN relaxation and single point of a guest at one site, in the DFT code, 5 runs (144 atoms): 7,446 to 9,421 s each on 32 vCPUs (AMD EPYC, AMD EPYC 9755, Intel Xeon).", "r²SCAN relaxation and single point of a guest at one site, in the DFT code, 5 runs (144 atoms): 449 to 586 s each on one H100.", "PBEsol search for the perfect crystal's volume, in the DFT code (2 atoms): 5 s on 8 vCPUs (AMD EPYC).", "PBEsol single points on r²SCAN's structures, in the DFT code (144 atoms): 1,174 s on 16 vCPUs (AMD EPYC 9755).", "PBEsol single points on r²SCAN's structures, in the DFT code, 2 runs (144 atoms): 41 to 43 s each on one H100.", "RPBE search for the perfect crystal's volume, in the DFT code (2 atoms): 7 s on 8 vCPUs (AMD EPYC).", "RPBE single points on r²SCAN's structures, in the DFT code (144 atoms): 1,682 s on 16 vCPUs (AMD EPYC 9755).", "RPBE single points on r²SCAN's structures, in the DFT code, 2 runs (144 atoms): 55 to 62 s each on one H100."]}